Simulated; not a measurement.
{"material": "P2₁/c LaVO₄(010) on F-43m AlAs(110)", "family": "junctions of semiconductors and insulators", "design": {"substrate": "AlAs", "film": "LaVO4", "fit": 1}, "method": "One abrupt interface between two stoichiometric slabs in vacuum, at 0 K, with the film strained to the substrate. Indices are on the axes of each space group's standard setting. Each crystal was relaxed beforehand in r²SCAN+rVV10 in VASP. The learned potential PET-MAD ranked its faces and endings, and with D3 chose the arrangement, and but for magnetic metals and some other magnets set the film's thinning and inner displacements and each slab's far face, which DFT holds as they are. r²SCAN+rVV10 in our DFT code (PAW, 480 eV, dipole correction) relaxed up to 6 Å on each side of the interface, and the same atoms of each slab alone, for up to three pairs of endings. The values are those of the pair with the highest work of separation less the cost of its two cuts, which is the potential's less what the bare slabs gain in DFT. Band edges are those of the unstrained bulk crystals in HSE06, plus any spin–orbit shift from r²SCAN in VASP, lined up by the atoms' potentials in each slab's middle, and followed to the interface along any field there.", "check_against_measurements": {"summary": "The valence offsets were compared with published measurements on 103 pairs, whatever face was measured, and the conduction offsets on 40, many of them derived from measured gaps. They were 0.91 and 0.93 eV off (root mean square). Half of the valence offsets were within 0.38 eV, but 19 missed by over 1 eV, and the worst by 3.9 eV. Sorted afterwards, those with a face that is said to be made neutral by a partly filled plane, or with a warning of a field, did no better than predicting no change, and those with a gap of over 6 eV were about 1.2 eV off. The work and the dipole are unchecked. About a fifth of the library was added after this comparison: most of its magnets, ordered alloys and semimetals, every crystal of over 24 atoms, and those with Pr, Nd or a noble gas.", "properties": {"valence offset": {"bar": "missed, with a mean error in a change of 0.92 eV, against a bar of 0.35 and 1.76 for predicting no change", "least_change_taken_as_resolved": "0.95 eV"}, "conduction offset": {"bar": "missed, with a mean error in a change of 0.70 eV, against a bar of 0.35 and 1.42 for predicting no change", "least_change_taken_as_resolved": "0.95 eV"}}}, "known_limit": "Our DFT code often warns that a k-mesh, which is shifted off Γ, lacks the crystal's symmetry. For 107 bulk crystals with that warning, the HSE06 gaps were within 0.1 eV of VASP's. Its effect on the slabs is untested.", "warnings": ["Nothing tests how far the two crystals would react in time, or whether this interface could be grown. Other faces, endings or oxygen contents can give very different values."], "caution": "Some of these results are doubtful; see the notes after them.", "substrate": {"formula": "AlAs", "space_group": "F-43m", "lattice_lengths_A": [5.667, 5.667, 5.667], "face": "(110)", "cells_in_the_ending": 1, "outer_planes_before_relaxing": "AlAs, AlAs at 2.0 Å", "on_the_relaxed_bare_face": "each element's outermost atom lies at a depth of 0.0 Å for As and 0.7 Å for Al", "hse06_gap_eV": 1.98, "r2scan_rvv10_gap_without_spin_orbit_coupling_eV": 1.76, "spin_orbit_coupling_included": true, "bare_ionisation_energy_eV": 5.74, "bare_electron_affinity_eV": 3.76}, "film": {"formula": "LaVO4", "space_group": "P2_1/c", "lattice_lengths_A": [6.707, 7.258, 8.361], "face": "(010)", "cells_in_the_ending": 1, "outer_planes_before_relaxing": "O, O at 0.8 Å, LaVO at 1.2 Å, O at 1.6 Å (the cut goes through a plane of O₂, and leaves it partly filled, with O)", "on_the_relaxed_bare_face": "each element's outermost atom lies at a depth of 0.0 Å for O, 1.0 Å for V and 1.0 Å for La", "note": "The lattice lengths are the unstrained crystal's, and the bare levels the strained film's.", "hse06_gap_eV": 5.12, "r2scan_rvv10_gap_without_spin_orbit_coupling_eV": 3.9, "spin_orbit_coupling_included": true, "bare_ionisation_energy_eV": 8.11, "bare_electron_affinity_eV": 2.99}, "fit": "1 cell of LaVO₄(010) on 2 of AlAs(110), with [101] along [1-1-2], in 45.4 Å² and 96 atoms; the film is strained by +4.8% and −4.7% in the plane and +0.4% along its normal", "values": {"valence_offset_eV": -3.77, "conduction_offset_eV": -0.63, "work_of_separation_J_per_m2": 1.27, "shortest_distance_across_A": 1.84, "interface_dipole_eV": -1.4, "alignment": "staggered (type II), with the lower conduction edge in LaVO₄ and the higher valence edge in AlAs"}, "standard_errors": {}, "definitions": {"valence_offset_eV": "The film's valence edge less the substrate's.", "conduction_offset_eV": "The film's conduction edge less the substrate's.", "work_of_separation_J_per_m2": "The energy to part the interface into two relaxed slabs, with the film still strained.", "shortest_distance_across_A": "The shortest distance between an atom of the substrate and one of the film.", "interface_dipole_eV": "How far joining raises the film's levels against the substrate's, from where a common vacuum level puts them."}, "search": ["the learned potential PET-MAD, with D3's dispersion, relaxed 32 placings, and has a work of separation of 1.31 J/m² for this one", "AlAs ends, before relaxing and in one cell of its face, in AlAs, AlAs at 2.0 Å", "LaVO₄ ends, before relaxing and in one cell of its face, in O, O at 0.8 Å, LaVO at 1.2 Å, O at 1.6 Å (the cut goes through a plane of O₂, and leaves it partly filled, with O)"], "other_endings": [], "bonding": "shortest distance across 1.84 Å (O–Al, the film's atom first); contacts within 1.17 times their covalent radii and 0.7 Å of both atoms' shortest: O–Al 4.4 per nm² at 1.84–1.85 Å, La–As 4.4 per nm² at 3.16–3.30 Å", "structure": {"cell_A": [[4.007, 5.667, 0.0], [-4.007, 5.667, 0.0], [0.0, 0.0, 50.4]], "symbols": "Al As Al As Al As Al As Al As Al As Al As Al As Al As Al As Al As Al As Al As Al As Al As Al As Al As Al As O O O La V O O V La O O O O O O La V O O V La O O O O O O La V O O V La O O O O O O La V O O V La O O O O O O La V O O V La O O O", "substrate_atoms": 36, "positions_from_the_learned_potential_A": [[-0.0, 10.91, 8.15], [2.0, 4.08, 7.47], [2.0, 2.85, 9.59], [-0.0, 1.43, 9.71], [0.0, 11.32, 11.71], [2.0, 4.22, 11.67], [-2.0, 8.5, 13.69], [0.0, 1.42, 13.69], [0.0, 0.0, 15.7], [2.0, 4.25, 15.7], [2.0, 2.83, 17.7], [0.0, 1.42, 17.7], [-0.0, 11.33, 19.7], [2.01, 4.24, 19.67], [-1.98, 8.46, 21.65], [-0.01, 1.46, 21.66], [3.96, 5.6, 23.56], [2.05, 4.08, 23.64], [-0.0, 5.24, 8.15], [-2.01, 4.08, 7.47], [-2.0, 2.85, 9.59], [-0.0, 7.09, 9.71], [0.0, 5.65, 11.71], [-2.0, 4.22, 11.67], [2.0, 8.5, 13.69], [0.0, 7.08, 13.69], [-0.0, 5.67, 15.7], [-2.0, 4.25, 15.7], [-2.0, 2.83, 17.7], [0.0, 7.08, 17.7], [0.01, 5.66, 19.7], [-2.0, 4.25, 19.73], [-2.01, 2.9, 21.81], [0.04, 7.07, 21.68], [0.07, 5.54, 23.6], [-2.0, 4.21, 23.92], [0.62, 1.75, 42.93], [-0.85, 6.14, 42.54], [1.64, 7.68, 41.8], [-0.52, 3.63, 41.92], [-2.41, 6.39, 41.98], [-2.83, 4.71, 41.76], [1.55, 4.69, 41.35], [1.76, 6.33, 40.75], [-0.39, 8.96, 40.63], [-2.21, 7.31, 40.51], [3.34, 6.23, 40.18], [-0.49, 3.55, 39.49], [0.7, 6.87, 39.52], [0.9, 9.87, 38.78], [-1.4, 8.66, 38.34], [0.61, 1.44, 38.34], [-1.51, 4.17, 38.26], [-1.29, 5.8, 37.81], [2.68, 5.83, 37.51], [2.5, 4.17, 37.09], [0.6, 7.15, 37.04], [-1.41, 3.0, 36.99], [0.89, 4.14, 36.59], [0.73, 1.25, 35.82], [-0.47, 9.18, 35.89], [-0.63, 6.29, 35.12], [1.68, 7.43, 34.71], [-0.33, 3.28, 34.67], [-2.23, 6.25, 34.62], [-2.42, 4.6, 34.2], [1.58, 4.6, 33.87], [1.78, 6.25, 33.44], [-0.34, 8.95, 33.4], [-2.33, 7.43, 33.35], [3.38, 6.27, 32.95], [-0.47, 3.51, 32.17], [0.73, 6.92, 32.25], [0.89, 9.81, 31.47], [-1.41, 8.67, 31.07], [0.6, 1.48, 31.02], [-1.51, 4.17, 30.98], [-1.3, 5.82, 30.56], [2.78, 5.79, 30.17], [2.53, 4.14, 29.79], [0.65, 7.08, 29.79], [-1.43, 3.02, 29.66], [0.9, 4.23, 29.33], [0.73, 1.41, 28.61], [-0.46, 9.06, 28.62], [-0.56, 6.26, 27.83], [1.87, 7.61, 27.08], [-0.27, 3.53, 27.39], [-2.22, 6.42, 27.43], [-2.57, 4.8, 26.99], [1.87, 4.85, 26.76], [1.93, 6.32, 25.95], [-0.23, 8.9, 26.17], [-2.34, 7.68, 26.3], [3.42, 6.42, 25.11], [0.46, 6.64, 25.02]], "relaxed_positions_A": [[-0.0, 10.91, 8.15], [2.0, 4.08, 7.47], [2.0, 2.85, 9.59], [-0.0, 1.43, 9.71], [0.0, 11.32, 11.71], [2.0, 4.22, 11.67], [-2.0, 8.5, 13.69], [0.0, 1.42, 13.69], [0.0, 0.0, 15.7], [2.0, 4.25, 15.7], [2.0, 2.83, 17.7], [0.0, 1.42, 17.7], [-0.01, 11.34, 19.7], [2.01, 4.24, 19.68], [-1.99, 8.46, 21.65], [-0.03, 1.46, 21.69], [3.95, 5.61, 23.57], [2.02, 4.08, 23.67], [-0.0, 5.24, 8.15], [-2.01, 4.08, 7.47], [-2.0, 2.85, 9.59], [-0.0, 7.09, 9.71], [0.0, 5.65, 11.71], [-2.0, 4.22, 11.67], [2.0, 8.5, 13.69], [0.0, 7.08, 13.69], [0.0, 5.67, 15.7], [-2.0, 4.25, 15.7], [-2.0, 2.83, 17.7], [0.0, 7.08, 17.7], [0.01, 5.66, 19.69], [-2.01, 4.26, 19.73], [-2.02, 2.91, 21.8], [0.03, 7.08, 21.69], [0.05, 5.57, 23.61], [-2.02, 4.22, 23.92], [0.64, 1.75, 42.94], [-0.83, 6.14, 42.55], [1.66, 7.67, 41.81], [-0.5, 3.62, 41.93], [-2.39, 6.39, 41.98], [-2.81, 4.7, 41.77], [1.57, 4.69, 41.36], [1.78, 6.33, 40.76], [-0.37, 8.95, 40.64], [-2.19, 7.31, 40.52], [3.36, 6.23, 40.19], [-0.47, 3.54, 39.5], [0.72, 6.86, 39.53], [0.92, 9.86, 38.78], [-1.38, 8.65, 38.35], [0.63, 1.44, 38.35], [-1.49, 4.17, 38.27], [-1.27, 5.8, 37.81], [2.7, 5.83, 37.52], [2.52, 4.17, 37.1], [0.62, 7.14, 37.05], [-1.39, 3.0, 37.0], [0.91, 4.13, 36.6], [0.75, 1.24, 35.83], [-0.45, 9.18, 35.9], [-0.61, 6.28, 35.13], [1.7, 7.42, 34.72], [-0.31, 3.27, 34.68], [-2.21, 6.25, 34.63], [-2.4, 4.59, 34.21], [1.6, 4.59, 33.88], [1.8, 6.25, 33.45], [-0.32, 8.95, 33.41], [-2.31, 7.42, 33.36], [3.4, 6.26, 32.95], [-0.45, 3.5, 32.18], [0.76, 6.91, 32.26], [0.91, 9.81, 31.48], [-1.39, 8.66, 31.08], [0.62, 1.47, 31.03], [-1.49, 4.17, 30.99], [-1.28, 5.82, 30.57], [2.79, 5.79, 30.21], [2.54, 4.14, 29.8], [0.67, 7.07, 29.75], [-1.41, 3.02, 29.69], [0.91, 4.22, 29.35], [0.76, 1.4, 28.62], [-0.45, 9.07, 28.63], [-0.55, 6.27, 27.84], [1.87, 7.58, 27.14], [-0.26, 3.49, 27.39], [-2.21, 6.4, 27.43], [-2.54, 4.77, 27.0], [1.85, 4.81, 26.8], [1.92, 6.29, 25.98], [-0.23, 8.88, 26.14], [-2.35, 7.64, 26.27], [3.42, 6.4, 25.17], [0.46, 6.64, 25.05]], "largest_force_eV_per_A": 0.06}, "notes_on_the_results": {"warnings": ["LaVO₄'s bare levels, and so the dipole, are those of its partly filled plane, and may be far from a real surface's. So may the line-up, where the crystals hardly bond.", "In the joined cell, through much of the slab of LaVO₄, some distances between neighbours have changed by about 0.3 Å beyond any strain, so it may no longer have the structure that is named."]}, "run_times": ["structure search with the learned potential PET-MAD and D3 (96 atoms): 221 s on 16 vCPUs (AMD EPYC).", "r²SCAN+rVV10 potentials and edges of a bulk crystal in our DFT code, 2 runs (2 to 24 atoms): 4 to 20 s each on 16 vCPUs (AMD EPYC).", "HSE06 band edges of a bulk crystal in our DFT code (2 atoms): 6 s on 16 vCPUs (AMD EPYC).", "HSE06 band edges of a bulk crystal in our DFT code (24 atoms): 9 s on 60 vCPUs (AMD EPYC).", "r²SCAN+rVV10 relaxation of a slab in our DFT code, 3 runs (36 to 96 atoms): 37 to 778 s each on 16 vCPUs (Intel Xeon).", "r²SCAN+rVV10 single point of a slab in our DFT code, 3 runs (36 to 96 atoms): 45 to 116 s each on 16 vCPUs (Intel Xeon)."]}